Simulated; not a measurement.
{"material": "amorphous Si₆₉Al₁₇Ta₁₄ oxynitride with 33% N", "family": "silicate, aluminate and oxynitride glasses", "design": {"Al": 17, "Mg": 0, "Sr": 0, "La": 0, "Y": 0, "Sc": 0, "Ta": 14, "Ti": 0, "nitrogen": 33}, "nominal_atomic_percent": {"Si": 25.52, "Al": 6.29, "Ta": 5.18, "O": 42.22, "N": 20.8}, "method": "One small cell of this glass, which a learned potential quenched from the melt. r²SCAN in the DFT code relaxed the atoms without spin, in a cell whose volume the potential had set, and HSE06 was run on the result. A gap lies between a cell's highest filled and lowest empty levels at Γ, so tail and defect states count. The formation energy is from the elements' crystals and O₂ and N₂ molecules, with no correction. The quench is many orders of magnitude faster than any real melt's, and the glass has no hydrogen or pores, so a deposited film may be denser or lighter. This composition may crystallise, unmix or lose nitrogen when it is really melted.", "check_against_measurements": "None of these values has been checked against measurements.", "atoms_in_the_cell": {"Al": 5, "N": 17, "O": 34, "Si": 21, "Ta": 4}, "shows_crystalline_order": false, "formation_energy_ev_per_atom": -2.219, "r2scan_gap_ev": 2.561, "hse06_gap_ev": 3.515, "relaxation": {"converged": true, "steps": 8, "energy_change_ev": -0.201, "largest_force_left_ev_per_angstrom": 0.045}, "structure_from_the_learned_potential": {"cubic_cell_side_angstrom": 10.23, "positions_angstrom": {"Al": [[0.914, 6.729, 1.687], [4.918, 8.774, 5.813], [9.645, 8.485, 9.786], [9.537, 4.876, 3.668], [2.555, 9.026, 3.652]], "N": [[4.567, 7.371, 4.634], [6.492, 7.548, 2.32], [4.492, 7.958, 9.988], [4.141, 9.095, 2.408], [8.793, 9.085, 3.685], [7.336, 1.233, 4.646], [4.443, 4.498, 3.939], [9.133, 10.011, 8.835], [1.32, 5.095, 0.92], [3.167, 3.0, 0.704], [2.253, 2.016, 5.535], [4.358, 5.257, 1.139], [9.226, 7.109, 8.712], [5.752, 1.957, 2.008], [6.172, 10.152, 9.667], [8.468, 5.292, 7.263], [2.486, 0.156, 10.184]], "O": [[7.358, 1.132, 7.463], [9.358, 10.086, 6.033], [5.054, 1.355, 6.326], [1.511, 3.999, 7.262], [10.134, 1.402, 4.043], [3.465, 9.797, 5.224], [5.847, 9.513, 4.247], [2.255, 2.541, 3.0], [9.434, 7.275, 5.717], [6.91, 5.885, 9.729], [7.697, 1.704, 10.202], [8.65, 8.386, 0.984], [0.353, 2.475, 0.613], [0.985, 8.045, 0.402], [2.61, 1.804, 8.147], [1.266, 9.77, 7.728], [2.977, 5.219, 8.963], [4.538, 1.583, 3.947], [6.821, 3.343, 6.352], [9.186, 4.506, 9.767], [6.014, 5.675, 5.964], [1.147, 8.579, 4.542], [7.037, 10.215, 2.12], [8.129, 4.898, 4.611], [1.12, 6.443, 7.248], [2.29, 7.513, 2.416], [5.764, 8.542, 7.346], [3.456, 5.597, 6.352], [3.837, 9.717, 8.045], [1.895, 0.014, 2.391], [10.044, 6.634, 3.203], [9.274, 4.245, 2.098], [0.568, 3.952, 4.446], [0.113, 1.834, 7.317]], "Si": [[6.498, 0.988, 0.821], [8.369, 5.651, 8.95], [8.906, 0.402, 4.568], [2.898, 4.676, 0.294], [9.948, 7.932, 4.33], [6.077, 0.878, 3.466], [1.154, 2.478, 4.257], [2.513, 0.236, 8.508], [7.832, 8.707, 2.297], [5.238, 8.204, 3.321], [3.752, 1.192, 5.342], [7.659, 0.601, 8.952], [2.319, 5.366, 7.454], [10.021, 0.227, 7.463], [5.154, 9.067, 8.772], [9.704, 6.572, 7.156], [6.66, 1.777, 6.173], [10.141, 4.08, 0.771], [4.594, 5.716, 5.148], [1.592, 2.439, 7.068], [7.387, 4.826, 6.018]], "Ta": [[2.954, 8.725, 0.94], [1.906, 1.585, 1.2], [5.607, 6.598, 0.682], [4.249, 3.319, 2.533]]}}, "structure_relaxed_by_dft": {"cubic_cell_side_angstrom": 10.23, "positions_angstrom": {"Al": [[0.937, 6.73, 1.728], [4.923, 8.809, 5.845], [9.666, 8.476, 9.792], [9.512, 4.866, 3.671], [2.57, 9.002, 3.685]], "N": [[4.513, 7.397, 4.654], [6.468, 7.552, 2.322], [4.553, 7.963, 10.058], [4.141, 9.105, 2.43], [8.812, 9.086, 3.661], [7.359, 1.255, 4.63], [4.448, 4.503, 3.953], [9.131, 10.011, 8.833], [1.302, 5.106, 0.938], [3.141, 3.022, 0.685], [2.274, 2.046, 5.51], [4.333, 5.231, 1.173], [9.262, 7.094, 8.714], [5.739, 1.961, 2.007], [6.168, 10.186, 9.626], [8.448, 5.295, 7.259], [2.433, 0.152, 10.142]], "O": [[7.414, 1.209, 7.463], [9.338, 10.095, 6.021], [5.08, 1.311, 6.342], [1.546, 3.941, 7.362], [10.169, 1.388, 4.031], [3.469, 9.828, 5.249], [5.859, 9.51, 4.252], [2.258, 2.529, 2.97], [9.402, 7.294, 5.721], [6.921, 5.923, 9.754], [7.712, 1.699, 10.211], [8.62, 8.378, 0.964], [0.363, 2.505, 0.626], [0.999, 8.036, 0.442], [2.695, 1.684, 8.047], [1.233, 9.711, 7.695], [2.962, 5.302, 8.981], [4.562, 1.603, 3.958], [6.75, 3.37, 6.294], [9.168, 4.503, 9.761], [6.006, 5.728, 5.967], [1.137, 8.599, 4.561], [7.045, 10.22, 2.116], [8.1, 4.931, 4.599], [1.092, 6.38, 7.188], [2.308, 7.519, 2.453], [5.832, 8.562, 7.355], [3.443, 5.549, 6.353], [3.788, 9.533, 8.032], [1.938, 10.212, 2.354], [10.053, 6.633, 3.222], [9.232, 4.258, 2.095], [0.558, 3.938, 4.433], [0.153, 1.808, 7.31]], "Si": [[6.491, 1.005, 0.813], [8.368, 5.66, 8.949], [8.92, 0.405, 4.544], [2.877, 4.707, 0.292], [9.95, 7.929, 4.338], [6.09, 0.892, 3.441], [1.172, 2.483, 4.241], [2.5, 0.138, 8.47], [7.825, 8.698, 2.285], [5.233, 8.213, 3.343], [3.769, 1.216, 5.347], [7.665, 0.619, 8.941], [2.303, 5.35, 7.471], [10.008, 0.218, 7.452], [5.172, 9.036, 8.779], [9.684, 6.561, 7.145], [6.672, 1.8, 6.161], [10.116, 4.108, 0.782], [4.58, 5.736, 5.175], [1.636, 2.404, 7.062], [7.369, 4.847, 6.011]], "Ta": [[2.914, 8.767, 0.998], [1.912, 1.61, 1.141], [5.619, 6.583, 0.711], [4.22, 3.346, 2.541]]}}, "run_times": ["a learned potential's quench at 7 K/ps in LAMMPS, 4 melts to a run, 4 runs (400 to 403 atoms): 4,196 to 5,035 s each on 4 vCPUs (AMD EPYC).", "a learned potential's quench of 6 small cells in LAMMPS (81 atoms): 268 s on 4 vCPUs (AMD EPYC).", "r²SCAN relaxation, 6 runs (79 to 81 atoms): 25 to 74 s each on 16 vCPUs (AMD EPYC, Intel Xeon).", "r²SCAN single point, 6 runs (79 to 81 atoms): 6 to 22 s each on 16 vCPUs (AMD EPYC, Intel Xeon).", "HSE06 single point, 6 runs (79 to 81 atoms): 12 to 32 s each on 16 vCPUs (AMD EPYC, Intel Xeon)."]}